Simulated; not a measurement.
{"reaction": "Co(acac)2 + Cl → Co(CH3C(O)CHC(CH2)O)(acac) + HCl", "what": "Abstraction in the gas: Cl takes H from C.", "abbreviations": {"acac": "acetylacetonate, C5H7O2"}, "about": "One reaction of two uncharged molecules in the gas. The first is a precursor for atomic layer or chemical vapour deposition, a fragment of one or the product of its earlier exchanges, and the other a co-reactant, etchant, by-product or radical that it may meet. Such reactions run where doses overlap, and are only analogues of those on a surface. The reaction was listed by rule, so the same pair may react faster in another way, and its molecules may never have been made. Each is taken as a monomer, though some, such as BH3 and many of Al's, dimerise. Formulas show which atoms are joined, and no multiple bonds.", "method": {"program": "PySCF 2.15.1, in Gaussian basis sets with density fitting. Elements beyond Kr have scalar-relativistic core potentials, and lighter ones no relativity.", "search": "The learned potential OrbMol-v2 searched each molecule's shapes, conformers and spins. It sought the path from random guesses with the bonds half made, and by drawing the free molecules together, and followed each saddle down on both sides. Isomers of one complex are taken to interconvert freely.", "structures": "The lowest few forms of each molecule and the lowest path's saddles were relaxed in ωB97X-D3(BJ), in def2-TZVP with def2-SVP on C and H. So were that path's intermediates, and the reactants' complex and the deepest one where the potential binds them by over 34 kJ/mol, in one whole spin. That functional also gave the harmonic vibrations (by finite differences), the dipoles, the Mayer bond orders and the Hirshfeld charges, whose free atoms are spherical, spin-restricted Hartree–Fock ones.", "energies": "Single points on those structures in def2-TZVPD, with no counterpoise correction. ωB97M-V is the main method, and each molecule has the spin that is lowest in it. Open shells are unrestricted, and so is a singlet saddle, pair's complex or molecule with a partly filled d shell, where ωB97X-D3(BJ) finds that lower. Those states were tested for stability only in that functional, from which the others start. The d⁰ molecules of Cr, Ru and Os were tested too, unless a doubt says otherwise, but are taken as open shells only where all four functionals prefer that by 8 kJ/mol or more, since exact exchange favours it. Other singlet molecules are restricted and untested. r²SCAN has no exact exchange, and usually puts barriers too low. Spin–orbit coupling is left out, but for the levels of free O, OH and halogen atoms, which are from separate first-order PBE0 runs in our DFT code.", "thermal_terms": "Ideal gases at 1 bar, of rigid rotors with unscaled harmonic vibrations, each in one conformer. The entropy of modes under about 100 cm⁻¹ is damped by Grimme's formula. All the methods share these terms.", "rates": "Transition-state theory from the free reactants over each saddle, with Eckart's tunnelling. That is in series with their meeting, as hard spheres 5 Å across, and with the products' parting, by detailed balance with such a meeting (or for a single product, with its falling apart at kT/h). They're forward rates, in the limit of high pressure, with any complex in a steady state. An error of 10 kJ/mol changes one eightfold at 300 °C. The shared entropies' error can be tenfold too, and isn't in the spread."}, "known_errors": ["Against measurements on small molecules, ωB97M-V missed three of our five marks. Its reaction enthalpies are off by 7 kJ/mol on average (8%) in 27 cases with no transition metal, which passed, and by 20 (24%) in 14 with one, which missed. Its 16 rates of abstraction are off threefold on average, which passed. Its 12 other rates are off twentyfold, and their changes between like cases by 106%, which missed. The worst are its only two of transition metals: Ti(NMe2)4 with NH3 is ten million times too slow, for no known reason, and Fe(CO)4 with H2, which changes spin, 20,000 times too fast. Its 20 activation energies are off by 7 kJ/mol (42%), which missed. In that order CCSD(T), which lacks that Ti case, is off by 6%, 16%, elevenfold, eightfold and 21%. Four more cases have no calculated rate. Nearly all the rates are of silanes and germanes, and none is of Mo, W, Ru, Rh or Ir, nor of an exchange between centres, a silylation, an addition to an oxo or a transfer of O.", "In 47 random cases with a rate, most of them small, a separate search from other random starts gave one over ten times higher in 1 (2%), by 300,000 times, and over ten times lower in 2.", "DFT refines only the potential's lowest saddle for a stage, unless that fails. "], "molecules": {"Co(acac)2": {"spin": "quartet", "reacting_bonds": ["C–H 1.10 Å, order 0.95"], "charges_e": ["Co +0.43", "C -0.12"], "dipole_D": 0.01, "symmetry_number": 4}, "Cl": {"spin": "doublet", "dipole_D": 0.0, "symmetry_number": 1}, "Co(CH3C(O)CHC(CH2)O)(acac)": {"spin": "quintet", "charges_e": ["Co +0.42"], "dipole_D": 0.53, "symmetry_number": 1}, "HCl": {"spin": "singlet", "reacting_bonds": ["Cl–H 1.28 Å, order 0.99"], "charges_e": ["Cl -0.13"], "dipole_D": 1.26, "symmetry_number": 1}}, "reaction_enthalpy_at_298_K_kJ_mol": {"ωB97M-V": -37.2, "PW6B95-D3(BJ)": -43.1, "PBE0-D3(BJ)": -45.5, "r²SCAN-D4": -61.0, "range": "23.8 kJ/mol, 51% of their mean size", "signs": "agree"}, "of_which_zero_point_kJ_mol": -16.9, "reaction_entropy_at_298_K_J_mol_K": 25.4, "ωB97M-V_reaction_free_energy_at_1_bar_kJ_mol": {"100 °C": -46.9, "200 °C": -50.0, "300 °C": -53.2, "400 °C": -56.4}, "paths": [{"whole_spin": "quintet", "tries": 272, "path": "The lowest found. A lower one may exist.", "stages": [{"saddle_between": "the reactants' complex and the products' complex, by descents on the potential, whose saddle is like this one", "imaginary_mode_cm-1": "1044i", "enthalpy_over_the_free_reactants_at_298_K_kJ_mol": {"ωB97M-V": -10.4, "PW6B95-D3(BJ)": -27.3, "PBE0-D3(BJ)": -37.5, "r²SCAN-D4": -57.7, "range": "47.3 kJ/mol, 142% of their mean size", "signs": "agree"}, "of_which_zero_point_kJ_mol": -18.0, "entropy_at_298_K_J_mol_K": -109.3, "parting": ["C–H 1.31 Å, order 0.51"], "forming": ["Cl–H 1.52 Å, order 0.53"], "other_bonds_between_the_two": ["C–Cl 2.83 Å, order 0.13"], "charge_on_the_first_reactants_atoms_e": 0.19, "spin_on_them": 3.56, "structure_Å": "Co 0.00 0.00 0.00; C -0.89 3.79 1.59; H -1.34 4.71 1.20; H -1.72 3.50 2.55; H 0.04 3.92 2.15; C -0.94 2.60 0.71; O -0.10 1.67 0.99; C -1.90 2.58 -0.31; H -2.55 3.45 -0.40; C -2.10 1.52 -1.23; C -3.19 1.65 -2.27; H -2.74 1.54 -3.27; H -3.73 2.60 -2.21; H -3.90 0.81 -2.15; O -1.44 0.44 -1.25; C 3.66 -1.68 -1.27; H 4.31 -0.85 -0.97; H 3.50 -1.60 -2.35; H 4.15 -2.64 -1.04; C 2.33 -1.54 -0.57; O 1.71 -0.44 -0.80; C 1.87 -2.58 0.27; H 2.51 -3.45 0.37; C 0.66 -2.59 0.99; C 0.32 -3.79 1.84; H 0.18 -3.45 2.88; H 1.09 -4.57 1.80; H -0.65 -4.20 1.50; O -0.21 -1.66 0.99; Cl -2.71 3.26 3.69"}], "lowest_complexes_found": [{"what": "the reactants' complex", "enthalpy_over_the_free_reactants_at_298_K_kJ_mol": {"ωB97M-V": -109.9, "PW6B95-D3(BJ)": -126.6, "PBE0-D3(BJ)": -134.2, "r²SCAN-D4": -191.4, "range": "81.5 kJ/mol, 58% of their mean size", "signs": "agree"}, "entropy_at_298_K_J_mol_K": -119.8, "parting": ["C–H 1.10 Å, order 0.95"], "forming": ["Cl–H 4.64 Å, order 0.00"], "other_bonds_between_the_two": ["Co–Cl 2.14 Å, order 1.05"], "charge_on_the_first_reactants_atoms_e": 0.24, "spin_on_them": 3.68}]}], "rates": {"°C": [100, 200, 300, 400], "log10_rate_constant_cm3_per_molecule_and_s": {"ωB97M-V": [-10.7, -10.9, -11.0, -11.0], "PW6B95-D3(BJ)": [-9.4, -9.5, -9.7, -9.8], "PBE0-D3(BJ)": [-9.4, -9.4, -9.4, -9.4], "r²SCAN-D4": [-9.4, -9.4, -9.3, -9.3], "range": [1.3, 1.5, 1.7, 1.7]}, "ωB97M-V_log10_chance_per_collision": [-1.3, -1.5, -1.7, -1.7], "ωB97M-V_limited_at_300_°C_by": "a saddle", "ωB97M-V_tunnelling_factor_at_the_highest_saddle": [1.0, 1.0, 1.0, 1.0]}, "run_times": ["search over shapes, conformers and spins, with the learned potential OrbMol-v2, 2 runs (28 to 29 atoms): 114 to 211 s each on 16 vCPUs (AMD EPYC, Intel Xeon).", "ωB97X-D3(BJ) relaxations and vibrations, and single points in four functionals, in PySCF, 2 runs (28 to 29 atoms): 11,269 to 13,476 s each on 16 vCPUs (AMD EPYC, Intel Xeon).", "ωB97X-D3(BJ) relaxations and vibrations, and single points in four functionals, in PySCF, 2 runs (1 to 2 atoms): 4 to 8 s each on 4 vCPUs (AMD EPYC).", "search over shapes, conformers and spins, with the learned potential OrbMol-v2 (2 atoms): 10 s on 4 vCPUs (AMD EPYC).", "search for a reaction's path, with the learned potential OrbMol-v2, 2 runs (30 atoms): 1,582 to 1,658 s each on 16 vCPUs (AMD EPYC).", "ωB97X-D3(BJ) saddle search and vibrations, and single points in four functionals, in PySCF (30 atoms): 17,726 s on 16 vCPUs (AMD EPYC).", "ωB97X-D3(BJ) relaxation of a complex, its vibrations, and single points in four functionals, in PySCF (30 atoms): 11,061 s on 16 vCPUs (AMD EPYC)."]}